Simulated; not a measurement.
{"formula": "Fr2NiH6", "space_group": "Fm-3m", "property": "orbital make-up of the electronic states", "method": {"name": "r²SCAN, with Löwdin's projections of the states", "program": "our DFT code", "known_error": "In our tests on 61 crystals, our DFT code and VASP agreed within 0.05 eV on a centre and 1 point on a share nine times in ten, but another choice of orbitals often changes a share by 10 to 60% of itself, and typically moves a centre by 0.1 eV, or by 0.3 for an early metal's d and 0.7 for a metal's p."}, "notes": ["Our DFT code projects the states on free atoms' orbitals, made orthogonal by Löwdin's method, and our own script averages over energy, so counts and shares are approximate.", "A shell's centre is the mean energy of the middle 80% of its filled states, over all its element's atoms, and its marks are the means around their 10% and 90% points. Its count includes its share of the bonds, so a formally empty shell has one too.", "Energies are from the valence-band top, and states are counted down to −12 eV. A shell may have gaps between its marks, so its centre is a mean and needn't be a level. Weight in a distant band can pull a mark far out, and the centre too.", "The shares of the highest filled and the lowest empty state are means over any states that are degenerate with them. Those within 0.3 eV can differ, since a flatter band nearby can outweigh that state.", "The rest of the states lies in shells that aren't named, such as most elements' outer s, or in no orbital, as between the atoms. Most metals' empty p shells aren't projected on, so their neighbours' counts and shares take in part of that weight.", "The values leave out spin–orbit coupling.", "The remaining notes are on the crystal's structure and ground state.", "Nearly all the compounds of Fr from which the hull is built are copies of like elements' compounds, so a missing competing phase is likelier than usual.", "The gap in r²SCAN is typically 20 to 30% too narrow, by our tests.", "With spin–orbit coupling a gap in r²SCAN is usually too narrow, so it needn't be nearer the real one than the gap without."], "values": {"filled_shells": {"Ni 3d": {"electrons_per_atom": 8.7, "centre_eV": -0.6, "lower_mark_eV": -2.1, "upper_mark_eV": 0.0}, "H 1s": {"electrons_per_atom": 1.3, "centre_eV": -1.1, "lower_mark_eV": -4.5, "upper_mark_eV": -0.1}}, "shares_within_0.3_eV_of_the_valence_band_top_percent": {"Ni 3d": 70, "H 1s": 27, "the rest": 3}, "shares_within_0.3_eV_of_the_conduction_band_bottom_percent": {"H 1s": 42, "Ni 3d": 20, "the rest": 37}, "shares_of_the_highest_filled_state_percent": {"Ni 3d": 99, "the rest": 1}, "shares_of_the_lowest_empty_state_percent": {"H 1s": 43, "Ni 3d": 21, "the rest": 36}}, "structure": {"cell": {"a": 8.959}, "sites": [["Fr", "8c", 0.25, 0.25, 0.25], ["Ni", "4a", 0, 0, 0], ["H", "24e", 0.1674, 0, 0]], "relaxed_in": "r²SCAN", "starting_structure": "a guess, made by putting other elements into another crystal's structure, with its cell estimated from like compounds, by learned potentials and a fit to DFT's volumes"}, "ground_state": {"method": "r²SCAN", "program": "our DFT code", "energy_above_hull_meV_per_atom": 0, "magnetic_order": "none"}, "run_times": {"this_property": ["Our DFT code, r²SCAN single point with density of states (9 atoms, 5×5×5 k-mesh, 11×11×11 k-mesh for the density of states): 4 s on 16 vCPUs (AMD EPYC)."]}}